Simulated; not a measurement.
{"series": "Ordered monolayers: R–PO(OH)₂ → RPO₃* + H₂; bare Ir(111); 4.49 molecules per nm²", "what_changes": "the tail", "about": "These values are gathered from the members' own records, and the series may have further members that aren't given here. A pair of members is compared in the methods that have both. The methods disagree on it if two put it in opposite orders, each by more than any stated margin, and it's otherwise too close to tell if one is within that margin. Signs are counted likewise. A percentage is null where the mean size is within the margin. Agreement between methods doesn't show that they're right.", "quantities": [{"quantity": "the energy of the equation, per molecule, in eV"}, {"quantity": "the change of work function, in eV", "methods_and_checks": ["Plane-wave PAW DFT in VASP 6.6.1, at 0 K with no vibrations. rev-vdW-DF2 relaxed the structures, and r²SCAN+rVV10, optB88-vdW and BEEF-vdW are single points on those. These calculations missed our marks against measured monolayers, as their changes of work function are off by 69 to 87%, mostly too negative, and their energies are unchecked. A second, harder search of 55 random layers found a packing over 0.1 eV lower for 3 of them, by up to 0.3 eV (16%). It moved their changes of work function, which depend strongly on the packing, by about 0.14 eV (12%) on average, and by up to 1.6 eV."], "members": [{"member": "R = phenyl", "rev-vdW-DF2": -2.03, "r²SCAN+rVV10": -1.92, "optB88-vdW": -1.96, "BEEF-vdW": -1.81}, {"member": "R = octyl", "rev-vdW-DF2": -1.86, "r²SCAN+rVV10": -1.73, "optB88-vdW": -1.77, "BEEF-vdW": -1.62}, {"member": "R = dodecyl", "rev-vdW-DF2": -1.85, "r²SCAN+rVV10": -1.73, "optB88-vdW": -1.77, "BEEF-vdW": -1.62}, {"member": "R = octadecyl", "rev-vdW-DF2": -1.83, "r²SCAN+rVV10": -1.71, "optB88-vdW": -1.75, "BEEF-vdW": -1.6}], "agreement": {"margin": 0.3, "all methods": {"on_each_member's_sign": {"agree": 4, "disagree": 0}, "on_each_pair's_order": {"agree": 0, "disagree": 0, "too_close_to_tell": 6}}, "r²SCAN+rVV10 against rev-vdW-DF2": {"on_each_member's_sign": {"agree": 4, "disagree": 0}, "on_each_pair's_order": {"agree": 0, "disagree": 0, "too_close_to_tell": 6}, "mean_difference": 0.12, "mean_absolute_difference_as_percent_of_the_mean_size": 6.3, "mean_absolute_difference_in_changes_between_members_as_percent_of_their_mean_size": null}, "optB88-vdW against rev-vdW-DF2": {"on_each_member's_sign": {"agree": 4, "disagree": 0}, "on_each_pair's_order": {"agree": 0, "disagree": 0, "too_close_to_tell": 6}, "mean_difference": 0.08, "mean_absolute_difference_as_percent_of_the_mean_size": 4.2, "mean_absolute_difference_in_changes_between_members_as_percent_of_their_mean_size": null}, "BEEF-vdW against rev-vdW-DF2": {"on_each_member's_sign": {"agree": 4, "disagree": 0}, "on_each_pair's_order": {"agree": 0, "disagree": 0, "too_close_to_tell": 6}, "mean_difference": 0.23, "mean_absolute_difference_as_percent_of_the_mean_size": 12.2, "mean_absolute_difference_in_changes_between_members_as_percent_of_their_mean_size": null}}}]}